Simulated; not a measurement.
{"series": "O replaced by 2 Cl, on bare tetragonal SrTiO₃(001), SrO-ended", "what_changes": "the coverage", "about": "These values are gathered from the members' own records, and the series may have further members that aren't given here. A pair of members is compared in the methods that have both. The methods disagree on it if two put it in opposite orders, each by more than any stated margin, and it's otherwise too close to tell if one is within that margin. Signs are counted likewise. A percentage is null where the mean size is within the margin. Agreement between methods doesn't show that they're right.", "quantities": [{"quantity": "the mean energy of O(surface) + 2 HCl(g) → 2 Cl(surface) + H₂O(g), in eV", "methods_and_checks": ["r²SCAN+rVV10, on the lowest structures that a search on learned potentials and DFT's relaxations found. A mean or a change counts from the starting surface. RPBE, rev-vdW-DF2 and HSE06 are single points on the r²SCAN+rVV10 structures and lattice, and of those only rev-vdW-DF2 has dispersion. The cell keeps the untreated lattice, so a modified layer can be strained. Energies have no zero-point, thermal or spin–orbit terms, and none is a barrier. These values haven't been checked against measurements."], "members": [{"member": "0.8 per nm², or 1/4 for each (1×1) cell of the unreconstructed face (a tetragonal cell, with twice the cubic one's area)", "note": "The added atoms lie on the surface, and break none of its back bonds.", "r²SCAN+rVV10": -3.62, "RPBE": -3.34, "rev-vdW-DF2": -3.36, "HSE06": -3.56}, {"member": "2.5 per nm², or 3/4 for each (1×1) cell of the unreconstructed face (a tetragonal cell, with twice the cubic one's area)", "note": "Back bonds broken in the cell, besides those of the atoms that were exchanged: 7. Added atoms that lie beneath a neighbour: 1. Atoms other than H, N, O, S and halogens that lie over 1.2 Å from the starting places that they best match: 1 Sr (up to 2.6 Å; 1 lifted by over 1.5 Å, and at most 2.2).", "r²SCAN+rVV10": -3.12, "RPBE": -2.86, "rev-vdW-DF2": -2.9, "HSE06": -3.07}, {"member": "5.0 per nm², or 3/2 for each (1×1) cell of the unreconstructed face (a tetragonal cell, with twice the cubic one's area)", "note": "Back bonds broken in the cell, besides those of the atoms that were exchanged: 14. Added atoms that lie beneath a neighbour: 4. Atoms other than H, N, O, S and halogens that lie over 1.2 Å from the starting places that they best match: 3 Sr (up to 5.1 Å; 3 lifted by over 1.5 Å, and at most 3.8).", "r²SCAN+rVV10": -2.52, "RPBE": -2.18, "rev-vdW-DF2": -2.33, "HSE06": -2.43}, {"member": "7.4 per nm², or 9/4 for each (1×1) cell of the unreconstructed face (a tetragonal cell, with twice the cubic one's area)", "note": "Back bonds broken in the cell, besides those of the atoms that were exchanged: 23. Added atoms that lie beneath a neighbour: 10. Atoms other than H, N, O, S and halogens that lie over 1.2 Å from the starting places that they best match: 6 Sr (up to 4.5 Å; 6 lifted by over 1.5 Å, and at most 4.1).", "r²SCAN+rVV10": -2.07, "RPBE": -1.81, "rev-vdW-DF2": -1.91, "HSE06": -1.99}], "agreement": {"margin": 0.03, "all methods": {"on_each_member's_sign": {"agree": 4, "disagree": 0}, "on_each_pair's_order": {"agree": 6, "disagree": 0}}, "RPBE against r²SCAN+rVV10": {"on_each_member's_sign": {"agree": 4, "disagree": 0}, "on_each_pair's_order": {"agree": 6, "disagree": 0}, "mean_difference": 0.285, "mean_absolute_difference_as_percent_of_the_mean_size": 10.1, "mean_absolute_difference_in_changes_between_members_as_percent_of_their_mean_size": 5.0}, "rev-vdW-DF2 against r²SCAN+rVV10": {"on_each_member's_sign": {"agree": 4, "disagree": 0}, "on_each_pair's_order": {"agree": 6, "disagree": 0}, "mean_difference": 0.208, "mean_absolute_difference_as_percent_of_the_mean_size": 7.3, "mean_absolute_difference_in_changes_between_members_as_percent_of_their_mean_size": 6.3}, "HSE06 against r²SCAN+rVV10": {"on_each_member's_sign": {"agree": 4, "disagree": 0}, "on_each_pair's_order": {"agree": 6, "disagree": 0}, "mean_difference": 0.07, "mean_absolute_difference_as_percent_of_the_mean_size": 2.5, "mean_absolute_difference_in_changes_between_members_as_percent_of_their_mean_size": 2.7}}}, {"quantity": "the rise of the vacuum level over the slab's inside, in eV", "methods_and_checks": [{"for": ["0.8 per nm², or 1/4 for each (1×1) cell of the unreconstructed face (a tetragonal cell, with twice the cubic one's area)"], "about": "r²SCAN+rVV10, on the lowest structures that a search on learned potentials and DFT's relaxations found. A mean or a change counts from the starting surface. RPBE, rev-vdW-DF2 and HSE06 are single points on the r²SCAN+rVV10 structures and lattice, and of those only rev-vdW-DF2 has dispersion. The cell keeps the untreated lattice, so a modified layer can be strained. Energies have no zero-point, thermal or spin–orbit terms, and none is a barrier. These values haven't been checked against measurements."}, {"for": ["2.5 per nm², or 3/4 for each (1×1) cell of the unreconstructed face (a tetragonal cell, with twice the cubic one's area)", "5.0 per nm², or 3/2 for each (1×1) cell of the unreconstructed face (a tetragonal cell, with twice the cubic one's area)", "7.4 per nm², or 9/4 for each (1×1) cell of the unreconstructed face (a tetragonal cell, with twice the cubic one's area)"], "about": "r²SCAN+rVV10, on the lowest structures that a search on learned potentials and DFT's relaxations found. A mean or a change counts from the starting surface. RPBE, rev-vdW-DF2 and HSE06 are single points on the r²SCAN+rVV10 structures and lattice, and of those only rev-vdW-DF2 has dispersion. The cell keeps the untreated lattice, so a modified layer can be strained. Energies have no zero-point, thermal or spin–orbit terms, and none is a barrier. These values haven't been checked against measurements. A rebuilt layer's shift of levels depends on the structure that its search ended in, which all the methods share. In 76 such layers a second search moved it by a mean 22% (0.24 eV) in r²SCAN+rVV10, and by up to 2 eV, with a change of sign. It moved 78 plain overlayers' shifts by a mean 4%, and seven of those by 0.05 to 0.5 eV."}], "members": [{"member": "0.8 per nm², or 1/4 for each (1×1) cell of the unreconstructed face (a tetragonal cell, with twice the cubic one's area)", "r²SCAN+rVV10": 1.6, "RPBE": 1.56, "rev-vdW-DF2": 1.52, "HSE06": 1.66}, {"member": "2.5 per nm², or 3/4 for each (1×1) cell of the unreconstructed face (a tetragonal cell, with twice the cubic one's area)", "r²SCAN+rVV10": 2.93, "RPBE": 2.87, "rev-vdW-DF2": 2.78, "HSE06": 3.0}, {"member": "5.0 per nm², or 3/2 for each (1×1) cell of the unreconstructed face (a tetragonal cell, with twice the cubic one's area)", "r²SCAN+rVV10": 3.44, "RPBE": 3.37, "rev-vdW-DF2": 3.26, "HSE06": 3.49}, {"member": "7.4 per nm², or 9/4 for each (1×1) cell of the unreconstructed face (a tetragonal cell, with twice the cubic one's area)", "r²SCAN+rVV10": 4.3, "RPBE": 4.18, "rev-vdW-DF2": 4.06, "HSE06": 4.33}], "agreement": {"margin": 0.03, "all methods": {"on_each_member's_sign": {"agree": 4, "disagree": 0}, "on_each_pair's_order": {"agree": 6, "disagree": 0}}, "RPBE against r²SCAN+rVV10": {"on_each_member's_sign": {"agree": 4, "disagree": 0}, "on_each_pair's_order": {"agree": 6, "disagree": 0}, "mean_difference": -0.0725, "mean_absolute_difference_as_percent_of_the_mean_size": 2.4, "mean_absolute_difference_in_changes_between_members_as_percent_of_their_mean_size": 2.9}, "rev-vdW-DF2 against r²SCAN+rVV10": {"on_each_member's_sign": {"agree": 4, "disagree": 0}, "on_each_pair's_order": {"agree": 6, "disagree": 0}, "mean_difference": -0.163, "mean_absolute_difference_as_percent_of_the_mean_size": 5.3, "mean_absolute_difference_in_changes_between_members_as_percent_of_their_mean_size": 5.9}, "HSE06 against r²SCAN+rVV10": {"on_each_member's_sign": {"agree": 4, "disagree": 0}, "on_each_pair's_order": {"agree": 6, "disagree": 0}, "mean_difference": 0.0525, "mean_absolute_difference_as_percent_of_the_mean_size": 1.7, "mean_absolute_difference_in_changes_between_members_as_percent_of_their_mean_size": 1.5}}}, {"quantity": "the energy to take off SrCl₂(g), in eV", "methods_and_checks": ["r²SCAN+rVV10. Each value is one local removal from the lowest structure that a search found, with ligands from within 5 Å. What stays behind was only relaxed, so a value is an upper bound, and can jump by several eV between members with the atom that was within reach and how well its hole heals. All the methods share those structures, so their agreement doesn't make such a jump a trend in etching. None has been checked against a measurement. RPBE, rev-vdW-DF2 and HSE06 are single points on the r²SCAN+rVV10 structures and lattice, and of those only rev-vdW-DF2 has dispersion. The cell keeps the untreated lattice, so a modified layer can be strained. Energies have no zero-point, thermal or spin–orbit terms, and none is a barrier."], "members": [{"member": "0.8 per nm², or 1/4 for each (1×1) cell of the unreconstructed face (a tetragonal cell, with twice the cubic one's area)", "note": "Bonds cut: 5 Sr–O, 1 Ti–Cl and 5 Sr–Cl. It had 1 of its 2 ligands, and took 1 from other atoms.", "r²SCAN+rVV10": 6.13, "RPBE": 4.29, "rev-vdW-DF2": 5.63, "HSE06": 5.18}, {"member": "2.5 per nm², or 3/4 for each (1×1) cell of the unreconstructed face (a tetragonal cell, with twice the cubic one's area)", "note": "Bonds cut: 1 Sr–O and 4 Sr–Cl. It had 2 of its 2 ligands already.", "r²SCAN+rVV10": 3.8, "RPBE": 2.55, "rev-vdW-DF2": 3.54, "HSE06": 3.13}, {"member": "5.0 per nm², or 3/2 for each (1×1) cell of the unreconstructed face (a tetragonal cell, with twice the cubic one's area)", "note": "Bonds cut: 5 Sr–Cl. It had 2 of its 2 ligands already.", "r²SCAN+rVV10": 3.28, "RPBE": 1.95, "rev-vdW-DF2": 3.03, "HSE06": 2.54}, {"member": "7.4 per nm², or 9/4 for each (1×1) cell of the unreconstructed face (a tetragonal cell, with twice the cubic one's area)", "note": "Bonds cut: 6 Sr–Cl. It had 2 of its 2 ligands already.", "r²SCAN+rVV10": 4.05, "RPBE": 2.89, "rev-vdW-DF2": 3.83, "HSE06": 3.42}], "agreement": {"margin": 0.03, "all methods": {"on_each_member's_sign": {"agree": 4, "disagree": 0}, "on_each_pair's_order": {"agree": 6, "disagree": 0}}, "RPBE against r²SCAN+rVV10": {"on_each_member's_sign": {"agree": 4, "disagree": 0}, "on_each_pair's_order": {"agree": 6, "disagree": 0}, "mean_difference": -1.39, "mean_absolute_difference_as_percent_of_the_mean_size": 32.3, "mean_absolute_difference_in_changes_between_members_as_percent_of_their_mean_size": 24.1}, "rev-vdW-DF2 against r²SCAN+rVV10": {"on_each_member's_sign": {"agree": 4, "disagree": 0}, "on_each_pair's_order": {"agree": 6, "disagree": 0}, "mean_difference": -0.307, "mean_absolute_difference_as_percent_of_the_mean_size": 7.1, "mean_absolute_difference_in_changes_between_members_as_percent_of_their_mean_size": 9.7}, "HSE06 against r²SCAN+rVV10": {"on_each_member's_sign": {"agree": 4, "disagree": 0}, "on_each_pair's_order": {"agree": 6, "disagree": 0}, "mean_difference": -0.747, "mean_absolute_difference_as_percent_of_the_mean_size": 17.3, "mean_absolute_difference_in_changes_between_members_as_percent_of_their_mean_size": 11.7}}}, {"quantity": "the energy to take off TiCl₄(g), in eV", "methods_and_checks": ["r²SCAN+rVV10. Each value is one local removal from the lowest structure that a search found, with ligands from within 5 Å. What stays behind was only relaxed, so a value is an upper bound, and can jump by several eV between members with the atom that was within reach and how well its hole heals. All the methods share those structures, so their agreement doesn't make such a jump a trend in etching. None has been checked against a measurement. RPBE, rev-vdW-DF2 and HSE06 are single points on the r²SCAN+rVV10 structures and lattice, and of those only rev-vdW-DF2 has dispersion. The cell keeps the untreated lattice, so a modified layer can be strained. Energies have no zero-point, thermal or spin–orbit terms, and none is a barrier."], "members": [{"member": "5.0 per nm², or 3/2 for each (1×1) cell of the unreconstructed face (a tetragonal cell, with twice the cubic one's area)", "note": "Bonds cut: 5 Ti–O, 2 Ti–Cl and 10 Sr–Cl. It had 1 of its 4 ligands, but by the net change it left 1 of those behind, and took 4 from other atoms.", "r²SCAN+rVV10": 7.76, "RPBE": 4.32, "rev-vdW-DF2": 6.9, "HSE06": 6.27}, {"member": "7.4 per nm², or 9/4 for each (1×1) cell of the unreconstructed face (a tetragonal cell, with twice the cubic one's area)", "note": "Bonds cut: 5 Ti–O, 3 Ti–Cl and 8 Sr–Cl. It had 1 of its 4 ligands, but by the net change it left 1 of those behind, and took 4 from other atoms.", "r²SCAN+rVV10": 5.05, "RPBE": 2.78, "rev-vdW-DF2": 4.55, "HSE06": 3.98}], "agreement": {"margin": 0.03, "all methods": {"on_each_member's_sign": {"agree": 2, "disagree": 0}, "on_each_pair's_order": {"agree": 1, "disagree": 0}}, "RPBE against r²SCAN+rVV10": {"on_each_member's_sign": {"agree": 2, "disagree": 0}, "on_each_pair's_order": {"agree": 1, "disagree": 0}, "mean_difference": -2.85, "mean_absolute_difference_as_percent_of_the_mean_size": 44.6, "mean_absolute_difference_in_changes_between_members_as_percent_of_their_mean_size": 43.2}, "rev-vdW-DF2 against r²SCAN+rVV10": {"on_each_member's_sign": {"agree": 2, "disagree": 0}, "on_each_pair's_order": {"agree": 1, "disagree": 0}, "mean_difference": -0.68, "mean_absolute_difference_as_percent_of_the_mean_size": 10.6, "mean_absolute_difference_in_changes_between_members_as_percent_of_their_mean_size": 13.3}, "HSE06 against r²SCAN+rVV10": {"on_each_member's_sign": {"agree": 2, "disagree": 0}, "on_each_pair's_order": {"agree": 1, "disagree": 0}, "mean_difference": -1.28, "mean_absolute_difference_as_percent_of_the_mean_size": 20.0, "mean_absolute_difference_in_changes_between_members_as_percent_of_their_mean_size": 15.5}}}]}